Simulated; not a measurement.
{"material": "P-4m2 InGaSb₂(100) [zincblende (110)] on Fm-3m SnTe(110)", "family": "junctions of semiconductors and insulators", "design": {"substrate": "SnTe", "film": "InGaSb2", "fit": 1}, "method": "One abrupt interface between two stoichiometric slabs in vacuum, at 0 K, with the film strained to the substrate. Indices are on the axes of each space group's standard setting. Each crystal was relaxed beforehand in r²SCAN+rVV10 in VASP. The learned potential PET-MAD ranked its faces and endings, and with D3 chose the arrangement, and but for magnetic metals and some other magnets set the film's thinning and inner displacements and each slab's far face, which DFT holds as they are. r²SCAN+rVV10 in our DFT code (PAW, 480 eV, dipole correction) relaxed up to 6 Å on each side of the interface, and the same atoms of each slab alone, for up to three pairs of endings. The values are those of the pair with the highest work of separation less the cost of its two cuts, which is the potential's less what the bare slabs gain in DFT. Band edges are those of the unstrained bulk crystals in HSE06, plus any spin–orbit shift, lined up by the atoms' potentials in each slab's middle, and followed to the interface along any field there. The spin–orbit shifts of SnTe and InGaSb₂ are HSE06's own, on that build. They're how far the whole zone's edges move, against the mean potential, when the coupling is turned on.", "check_against_measurements": {"summary": "The valence offsets were compared with published measurements on 103 pairs, whatever face was measured, and the conduction offsets on 40, many of them derived from measured gaps. They were 0.91 and 0.93 eV off (root mean square). Half of the valence offsets were within 0.38 eV, but 19 missed by over 1 eV, and the worst by 3.9 eV. Sorted afterwards, those with a face that is said to be made neutral by a partly filled plane, or with a warning of a field, did no better than predicting no change, and those with a gap of over 6 eV were about 1.2 eV off. The work and the dipole are unchecked. About a fifth of the library was added after this comparison: most of its magnets, ordered alloys and semimetals, every crystal of over 24 atoms, and those with Pr, Nd or a noble gas.", "properties": {"valence offset": {"bar": "missed, with a mean error in a change of 0.92 eV, against a bar of 0.35 and 1.76 for predicting no change", "least_change_taken_as_resolved": "0.95 eV"}, "conduction offset": {"bar": "missed, with a mean error in a change of 0.70 eV, against a bar of 0.35 and 1.42 for predicting no change", "least_change_taken_as_resolved": "0.95 eV"}}}, "known_limit": "Our DFT code often warns that a k-mesh, which is shifted off Γ, lacks the crystal's symmetry. For 107 bulk crystals with that warning, the HSE06 gaps were within 0.1 eV of VASP's. Its effect on the slabs is untested.", "warnings": ["Under this face, InGaSb₂'s ordered cell has planes with unlike shares of In and Ga, where a random alloy's are alike. So its bare levels and the values belong to this ordering and ending, and needn't be the alloy's.", "InGaSb₂ is a small ordered cell, which stands for a crystal whose mixed atoms are usually disordered. Its gap and band edges may differ from a random one's by a few tenths of an eV.", "Nothing tests how far the two crystals would react in time, or whether this interface could be grown. Other faces, endings or oxygen contents can give very different values."], "caution": "Some of these results are doubtful; see the notes after them.", "substrate": {"formula": "SnTe", "space_group": "Fm-3m", "lattice_lengths_A": [6.337, 6.337, 6.337], "face": "(110)", "cells_in_the_ending": 1, "outer_planes_before_relaxing": "SnTe, SnTe at 2.2 Å", "on_the_relaxed_bare_face": "each element's outermost atom lies at a depth of 0.0 Å for Te and 0.2 Å for Sn", "hse06_gap_eV": null, "r2scan_rvv10_gap_without_spin_orbit_coupling_eV": 0.06, "spin_orbit_coupling_included": true, "bare_ionisation_energy_eV": null, "bare_electron_affinity_eV": null}, "film": {"formula": "InGaSb2", "space_group": "P-4m2", "lattice_lengths_A": [4.445, 4.445, 6.388], "face": "(100)", "cells_in_the_ending": 1, "outer_planes_before_relaxing": "InSb, GaSb at 2.2 Å", "on_the_relaxed_bare_face": "each element's outermost atom lies at a depth of 0.0 Å for Sb, 0.7 Å for In and 2.4 Å for Ga", "note": "The lattice lengths are the unstrained crystal's, and the bare levels the strained film's.", "hse06_gap_eV": 0.08, "r2scan_rvv10_gap_without_spin_orbit_coupling_eV": 0.06, "spin_orbit_coupling_included": true, "bare_ionisation_energy_eV": 4.41, "bare_electron_affinity_eV": 4.32}, "fit": "1 cell of InGaSb₂(100) on 1 of SnTe(110), with [010] along [1-10], in 28.4 Å² and 40 atoms; the film is strained by +0.8% and −0.8% in the plane and +0.3% along its normal", "values": {"valence_offset_eV": null, "conduction_offset_eV": null, "work_of_separation_J_per_m2": 0.77, "shortest_distance_across_A": 2.91, "interface_dipole_eV": -0.04, "alignment": null}, "standard_errors": {"work_of_separation_J_per_m2": 0.01, "valence_offset_eV": null, "conduction_offset_eV": null, "interface_dipole_eV": 0.21, "shortest_distance_across_A": 0.08}, "definitions": {"valence_offset_eV": "The film's valence edge less the substrate's.", "conduction_offset_eV": "The film's conduction edge less the substrate's.", "work_of_separation_J_per_m2": "The energy to part the interface into two relaxed slabs, with the film still strained.", "shortest_distance_across_A": "The shortest distance between an atom of the substrate and one of the film.", "interface_dipole_eV": "How far joining raises the film's levels against the substrate's, from where a common vacuum level puts them.", "standard_errors": "Rough allowances for tied endings, a field in a slab, charge in r²SCAN's bands or a semimetal's gap on the k-mesh. They aren't statistical, and leave out the method's own error."}, "search": ["the learned potential PET-MAD, with D3's dispersion, relaxed 32 placings of 2 pairs of endings, and has a work of separation of 0.76 J/m² for this one", "SnTe ends, before relaxing and in one cell of its face, in SnTe, SnTe at 2.2 Å", "InGaSb₂ ends, before relaxing and in one cell of its face, in InSb, GaSb at 2.2 Å", "InGaSb₂'s indices are on its ordered cell's axes, and its (100) is the (110) face of its parent zincblende"], "other_endings": null, "bonding": "shortest distance across 2.91 Å (In–Te, the film's atom first); contacts within 1.17 times their covalent radii and 0.7 Å of both atoms' shortest: In–Te 3.5 per nm² at 2.91 Å", "structure": {"cell_A": [[4.481, 0.0, 0.0], [0.0, 6.337, 0.0], [0.0, 0.0, 56.0]], "symbols": "Sn Te Sn Te Sn Te Sn Te Sn Te Sn Te Sn Te Sn Te Sn Te Sn Te Ga Sb In Sb Ga Sb In Sb Ga Sb In Sb Ga Sb In Sb Ga Sb In Sb", "substrate_atoms": 20, "positions_from_the_learned_potential_A": [[2.24, 3.33, 6.62], [2.24, 6.26, 6.52], [0.0, 6.33, 8.56], [4.48, 3.12, 8.63], [2.24, 3.17, 11.01], [2.24, 0.0, 11.01], [0.0, 6.34, 13.25], [0.0, 3.17, 13.25], [2.24, 3.17, 15.49], [2.24, 0.0, 15.49], [0.0, 0.0, 17.73], [0.0, 3.17, 17.73], [2.24, 3.17, 19.97], [2.24, 6.34, 19.97], [0.01, 0.02, 22.18], [4.48, 3.14, 22.17], [2.25, 3.2, 24.51], [2.24, 6.28, 24.47], [0.01, 0.06, 26.66], [0.0, 3.02, 26.63], [2.22, 1.26, 48.62], [4.47, 2.44, 49.48], [4.47, 3.92, 47.04], [2.23, 5.63, 46.88], [2.23, 0.83, 44.71], [4.47, 2.3, 44.71], [4.47, 4.0, 42.48], [2.23, 5.69, 42.48], [2.23, 0.83, 40.25], [4.47, 2.3, 40.25], [4.47, 4.0, 38.02], [2.23, 5.69, 38.02], [2.23, 0.83, 35.79], [4.47, 2.3, 35.8], [4.47, 4.0, 33.57], [2.23, 5.68, 33.57], [2.23, 0.79, 31.33], [4.47, 2.25, 31.38], [4.48, 4.13, 29.32], [2.24, 5.87, 29.01]], "relaxed_positions_A": [[2.24, 3.33, 6.62], [2.24, 6.26, 6.52], [0.0, 6.33, 8.56], [4.48, 3.12, 8.63], [2.24, 3.17, 11.01], [2.24, 0.0, 11.01], [0.0, 6.34, 13.25], [0.0, 3.17, 13.25], [2.24, 3.17, 15.49], [2.24, 0.0, 15.49], [0.0, 0.0, 17.73], [0.0, 3.17, 17.73], [2.24, 3.17, 19.97], [2.24, 6.34, 19.97], [0.01, 0.06, 22.16], [4.48, 3.12, 22.19], [2.24, 3.22, 24.48], [2.24, 6.29, 24.47], [0.01, 0.08, 26.61], [0.0, 3.06, 26.64], [2.23, 1.26, 48.64], [4.47, 2.44, 49.5], [4.48, 3.92, 47.06], [2.23, 5.63, 46.9], [2.23, 0.82, 44.73], [4.47, 2.29, 44.73], [4.47, 3.99, 42.5], [2.23, 5.68, 42.5], [2.23, 0.82, 40.27], [4.47, 2.29, 40.27], [4.47, 3.99, 38.05], [2.23, 5.68, 38.04], [2.23, 0.82, 35.82], [4.47, 2.29, 35.82], [4.47, 4.0, 33.59], [2.23, 5.68, 33.59], [2.23, 0.79, 31.34], [4.47, 2.25, 31.39], [4.48, 4.13, 29.34], [2.24, 5.86, 29.02]], "largest_force_eV_per_A": 0.045}, "notes_on_the_results": {"warnings": ["Over the whole zone, and with spin–orbit coupling, HSE06 leaves SnTe next to no gap, so it has no band edges to line up.", "Spin–orbit coupling may close or invert InGaSb₂'s gap, so its edges may be out by a few tenths of an eV.", "The comparison with measurements had no search of the whole zone, and took every spin–orbit shift from r²SCAN, so it doesn't test how the edges of InGaSb₂ are found here.", "Another pair of endings ties with the first, in this ranking or in the potential's alone, so its values could have come first."], "why_null": "Values of hse06_gap_eV, bare_ionisation_energy_eV, bare_electron_affinity_eV, valence_offset_eV, conduction_offset_eV, alignment and other_endings that aren't known to be sound are left out."}, "run_times": ["structure search with the learned potential PET-MAD and D3 (40 atoms): 113 s on 16 vCPUs (AMD EPYC).", "r²SCAN+rVV10 potentials and edges of a bulk crystal in our DFT code, 2 runs (2 to 4 atoms): 4 s each on 16 vCPUs (AMD EPYC).", "HSE06 band edges of a bulk crystal in our DFT code, 2 runs (2 to 4 atoms): 4 to 6 s each on 16 vCPUs (AMD EPYC).", "r²SCAN+rVV10 relaxation of a slab in our DFT code, 5 runs (20 to 40 atoms): 22 to 91 s each on 16 vCPUs (AMD EPYC, Intel Xeon).", "r²SCAN+rVV10 single point of a slab in our DFT code, 5 runs (20 to 40 atoms): 13 to 57 s each on 16 vCPUs (AMD EPYC, Intel Xeon).", "HSE06 band edges of SnTe, at listed points and over the zone, in our DFT code (2 atoms): 7 s on 16 vCPUs (AMD EPYC).", "HSE06 band edges of SnTe over the zone, without and with spin–orbit coupling, each started from r²SCAN, in our DFT code (2 atoms): 16 s on 16 vCPUs (Intel Xeon).", "HSE06 band edges of InGaSb₂, at listed points and over the zone, in our DFT code (4 atoms): 8 s on 16 vCPUs (AMD EPYC).", "HSE06 band edges of InGaSb₂ over the zone, without and with spin–orbit coupling, each started from r²SCAN, in our DFT code (4 atoms): 70 s on 16 vCPUs (Intel Xeon)."]}